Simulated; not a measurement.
{"formula": "LaNiGeSi", "space_group": "Cmcm", "property": "orbital make-up of the electronic states", "method": {"name": "r²SCAN, with Löwdin's projections of the states", "program": "our DFT code", "known_error": "In our tests on 61 crystals, our DFT code and VASP agreed within 0.05 eV on a centre and 1 point on a share nine times in ten, but another choice of orbitals often changes a share by 10 to 60% of itself, and typically moves a centre by 0.1 eV, or by 0.3 for an early metal's d and 0.7 for a metal's p."}, "notes": ["Our DFT code projects the states on free atoms' orbitals, made orthogonal by Löwdin's method, and our own script averages over energy, so counts and shares are approximate.", "A shell's centre is the mean energy of the middle 80% of its filled states, over all its element's atoms, and its marks are the means around their 10% and 90% points. Its count includes its share of the bonds, so a formally empty shell has one too.", "Energies are from the Fermi level, and states are counted down to −12 eV, or −17 for La 5d, Ge 4s, Ge 4p and Si 3p. A shell may have gaps between its marks, so its centre is a mean and needn't be a level. Weight in a distant band can pull a mark far out, and the centre too.", "Densities of states are of both spins, and are converged to about 5%, except beside narrow peaks and in dips. Those at the Fermi level are averaged over about 0.1 eV, so beside a steep edge they take in its tail.", "The rest of the states lies in shells that aren't named, such as most elements' outer s, or in no orbital, as between the atoms. Most metals' empty p shells aren't projected on, so their neighbours' counts and shares take in part of that weight.", "The d shell of La is wide enough to take in part of the neighbours' states, so its weight in the filled states and at the Fermi level can be too high.", "The f shell of La is empty in the free atom, so its count is mixed in from other states, and its weight in the filled states and at the Fermi level depends much on the projection."], "structure": {"cell": {"a": 4.23, "b": 16.888, "c": 4.16}, "sites": [["La", "4c", 0, 0.1098, 0.25], ["Ni", "4c", 0, 0.3137, 0.25], ["Ge", "4c", 0, 0.4561, 0.25], ["Si", "4c", 0, 0.7498, 0.25]], "relaxed_in": "r²SCAN", "starting_structure": "a guess, made by putting other elements into another crystal's structure, and relaxing or resizing it with learned potentials"}, "values": {"filled_shells": {"La 5d": {"electrons_per_atom": 2.3, "centre_eV": -2.79, "lower_mark_eV": -8.5, "upper_mark_eV": -0.5}, "La 4f": {"electrons_per_atom": 0.2, "centre_eV": -1.87, "lower_mark_eV": -5.7, "upper_mark_eV": -0.2}, "Ni 3d": {"electrons_per_atom": 8.9, "centre_eV": -2.32, "lower_mark_eV": -3.7, "upper_mark_eV": -1.2}, "Ge 4s": {"electrons_per_atom": 1.3, "centre_eV": -8.68, "lower_mark_eV": -10.6, "upper_mark_eV": -4.6}, "Ge 4p": {"electrons_per_atom": 2.8, "centre_eV": -2.92, "lower_mark_eV": -7.9, "upper_mark_eV": -0.9}, "Si 3p": {"electrons_per_atom": 2.9, "centre_eV": -3.46, "lower_mark_eV": -7.6, "upper_mark_eV": -0.8}}, "states_at_the_fermi_level_per_eV_per_atom": 0.4, "mean_states_per_eV_per_atom_in_ranges_from_the_fermi_level": {"−1.5 to 0 eV": 0.64, "−0.3 to 0 eV": 0.4, "0 to 0.3 eV": 0.37, "0 to 1.5 eV": 0.35}, "shares_at_the_fermi_level_percent": {"La 5d": 31, "Ni 3d": 25, "Si 3p": 15, "Ge 4p": 15, "La 4f": 5, "Ge 4s": 2, "the rest": 7}, "states_at_the_fermi_level_per_eV_per_atom_of_its_element": {"La 5d": 0.49, "La 4f": 0.081, "Ni 3d": 0.4, "Ge 4s": 0.028, "Ge 4p": 0.24, "Si 3p": 0.24}}, "ground_state": {"method": "r²SCAN", "program": "our DFT code", "energy_above_hull_meV_per_atom": 0, "magnetic_order": "none"}, "notes_on_the_results": {"notes": ["Within 1.5 eV of the Fermi level the density of states, per eV and atom and averaged over about 0.1 eV, is highest (0.95) at the lower end of that range. Within 1.5 eV of the Fermi level it is lowest (0.21) at +0.60 eV."]}, "run_times": {"this_property": ["Our DFT code, r²SCAN single point with density of states (8 atoms, 9×9×9 k-mesh, 16×16×16 k-mesh for the density of states): 34 s on 16 vCPUs (AMD EPYC)."]}}